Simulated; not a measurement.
{"material": "P4₁2₁2 SiO₂(001) on Pmc2₁ InGaN₂(010) [wurtzite (10-10)]", "family": "junctions of semiconductors and insulators", "design": {"substrate": "InGaN2", "film": "SiO2 P4_12_12", "fit": 1}, "method": "One abrupt interface between two stoichiometric slabs in vacuum, at 0 K, with the film strained to the substrate. Indices are on the axes of each space group's standard setting. Each crystal was relaxed beforehand in r²SCAN+rVV10 in VASP. The learned potential PET-MAD ranked its faces and endings, and with D3 chose the arrangement, and but for magnetic metals and some other magnets set the film's thinning and inner displacements and each slab's far face, which DFT holds as they are. r²SCAN+rVV10 in our DFT code (PAW, 480 eV, dipole correction) relaxed up to 6 Å on each side of the interface, and the same atoms of each slab alone, for up to three pairs of endings. The values are those of the pair with the highest work of separation less the cost of its two cuts, which is the potential's less what the bare slabs gain in DFT. Band edges are those of the unstrained bulk crystals in HSE06, plus any spin–orbit shift from r²SCAN in VASP, lined up by the atoms' potentials in each slab's middle, and followed to the interface along any field there.", "check_against_measurements": {"summary": "The valence offsets were compared with published measurements on 103 pairs, whatever face was measured, and the conduction offsets on 40, many of them derived from measured gaps. They were 0.91 and 0.93 eV off (root mean square). Half of the valence offsets were within 0.38 eV, but 19 missed by over 1 eV, and the worst by 3.9 eV. Sorted afterwards, those with a face that is said to be made neutral by a partly filled plane, or with a warning of a field, did no better than predicting no change, and those with a gap of over 6 eV were about 1.2 eV off. The work and the dipole are unchecked. About a fifth of the library was added after this comparison: most of its magnets, ordered alloys and semimetals, every crystal of over 24 atoms, and those with Pr, Nd or a noble gas.", "properties": {"valence offset": {"bar": "missed, with a mean error in a change of 0.92 eV, against a bar of 0.35 and 1.76 for predicting no change", "least_change_taken_as_resolved": "0.95 eV"}, "conduction offset": {"bar": "missed, with a mean error in a change of 0.70 eV, against a bar of 0.35 and 1.42 for predicting no change", "least_change_taken_as_resolved": "0.95 eV"}}}, "warnings": ["Under this face, InGaN₂'s ordered cell has planes with unlike shares of In and Ga, where a random alloy's are alike. So its bare levels and the values belong to this ordering and ending, and needn't be the alloy's.", "InGaN₂ is a small ordered cell, which stands for a crystal whose mixed atoms are usually disordered. Its gap and band edges may differ from a random one's by a few tenths of an eV.", "Nothing tests how far the two crystals would react in time, or whether this interface could be grown. Other faces, endings or oxygen contents can give very different values."], "caution": "Some of these results are doubtful; see the notes after them.", "substrate": {"formula": "InGaN2", "space_group": "Pmc2_1", "lattice_lengths_A": [3.341, 5.848, 5.45], "face": "(010)", "cells_in_the_ending": 1, "outer_planes_before_relaxing": "InN, GaN at 1.0 Å, GaN at 2.8 Å", "on_the_relaxed_bare_face": "each element's outermost atom lies at a depth of 0.0 Å for N, 0.2 Å for In and 0.8 Å for Ga", "hse06_gap_eV": 1.59, "r2scan_rvv10_gap_without_spin_orbit_coupling_eV": 0.82, "spin_orbit_coupling_included": true, "bare_ionisation_energy_eV": 5.82, "bare_electron_affinity_eV": 4.23}, "film": {"formula": "SiO2", "space_group": "P4_12_12", "lattice_lengths_A": [4.954, 4.954, 6.855], "face": "(001)", "cells_in_the_ending": 1, "outer_planes_before_relaxing": "O, Si at 0.4 Å, O at 0.9 Å, O at 1.7 Å", "on_the_relaxed_bare_face": "each element's outermost atom lies at a depth of 0.0 Å for O and 1.4 Å for Si", "note": "The lattice lengths are the unstrained crystal's, and the bare levels the strained film's.", "hse06_gap_eV": 7.56, "r2scan_rvv10_gap_without_spin_orbit_coupling_eV": 6.27, "spin_orbit_coupling_included": false, "bare_ionisation_energy_eV": 11.45, "bare_electron_affinity_eV": 3.89}, "fit": "3 cells of SiO₂(001) on 4 of InGaN₂(010), with [110] along [100], in 72.8 Å² and 227 atoms; the film is strained by +3.7% and −4.6% in the plane and −0.1% along its normal", "values": {"valence_offset_eV": -2.81, "conduction_offset_eV": 3.15, "work_of_separation_J_per_m2": 2.5, "shortest_distance_across_A": 1.73, "interface_dipole_eV": 2.82, "alignment": "straddling (type I), with the lower conduction edge in InGaN₂ and the higher valence edge in InGaN₂"}, "standard_errors": {}, "definitions": {"valence_offset_eV": "The film's valence edge less the substrate's.", "conduction_offset_eV": "The film's conduction edge less the substrate's.", "work_of_separation_J_per_m2": "The energy to part the interface into two relaxed slabs, with the film still strained.", "shortest_distance_across_A": "The shortest distance between an atom of the substrate and one of the film.", "interface_dipole_eV": "How far joining raises the film's levels against the substrate's, from where a common vacuum level puts them."}, "search": ["the learned potential PET-MAD, with D3's dispersion, relaxed 64 placings of 4 pairs of endings, and has a work of separation of 2.44 J/m² for this one", "InGaN₂ ends, before relaxing and in one cell of its face, in InN, GaN at 1.0 Å, GaN at 2.8 Å", "SiO₂ ends, before relaxing and in one cell of its face, in O, Si at 0.4 Å, O at 0.9 Å, O at 1.7 Å", "InGaN₂'s indices are on its ordered cell's axes, and its (010) is the (10-10) face of its parent wurtzite", "SiO₂ is chiral, and the search may have laid it in either hand"], "other_endings": ["in the same DFT with SiO₂ ending in O, Si at 1.3 Å, O at 1.7 Å, O at 2.5 Å, which ranks 0.19 J/m² behind: valence offset −2.81 eV, conduction offset +3.15 eV, dipole +2.40 eV and work of separation 2.30 J/m², with a bare ionisation energy of 11.04 eV for SiO₂ and Si–N nearest across (its joined cell's furthest atom, of O, moved 2.64 Å; less sure, for states deep in a bare slab's gap, a rearranged joined cell and a rearranged bare slab)", "in the same DFT with InGaN₂ ending in GaN, InN at 1.0 Å, which ranks 0.20 J/m² behind: valence offset −2.39 eV, conduction offset +3.57 eV, dipole +2.50 eV and work of separation 2.36 J/m², with a bare ionisation energy of 6.56 eV for InGaN₂ and Si–N nearest across (its joined cell's furthest atom, of O, moved 2.40 Å; less sure, for states deep in a bare slab's gap, a rearranged joined cell and a rearranged bare slab)"], "bonding": "shortest distance across 1.73 Å (Si–N, the film's atom first); contacts within 1.17 times their covalent radii and 0.7 Å of both atoms' shortest: Si–N 2.7 per nm² at 1.73–1.78 Å, O–In 5.5 per nm² at 2.10–2.31 Å", "structure": {"cell_A": [[-6.682, 0.0, 0.0], [-3.341, -10.899, 0.0], [0.0, 0.0, 56.0]], "symbols": "In N Ga N N Ga N In In N Ga N N Ga N In In N Ga N N Ga N In In N Ga N N Ga N In In N Ga N N Ga N In In N Ga N N Ga N In In N Ga N N Ga N In In N Ga N N Ga N In In N Ga N N Ga N In In N Ga N N Ga N In In N Ga N N Ga N In In N Ga N N Ga N In In N Ga N N Ga N In In N Ga N N Ga N In In N Ga N N Ga N In In N Ga N N Ga N In O Si O O Si O O Si O O Si O O Si O O Si O O Si O O Si O O Si O O Si O O Si O O Si O O Si O O Si O O Si O O Si O O Si O O Si O O Si O O Si O O Si O O Si O O Si O O Si O O Si O O Si O O Si O O Si O O Si O O Si O O Si O O Si O O Si O", "substrate_atoms": 128, "positions_from_the_learned_potential_A": [[-6.68, -0.2, 7.82], [-6.68, -2.23, 7.6], [-5.01, -2.74, 8.44], [-5.01, -4.67, 8.64], [-5.01, -1.95, 10.29], [-5.01, -0.02, 10.46], [-6.68, -4.88, 11.31], [-6.68, -2.71, 11.36], [-6.68, -0.0, 13.39], [-6.68, -2.17, 13.46], [-5.01, -2.73, 14.37], [-5.01, -4.68, 14.47], [-5.01, -1.95, 16.15], [-5.01, -0.01, 16.24], [-6.68, -4.9, 17.15], [-6.68, -2.73, 17.22], [-6.68, -0.0, 19.24], [-6.68, -2.17, 19.31], [-5.01, -2.73, 20.22], [-5.01, -4.68, 20.32], [-5.01, -1.95, 21.99], [-5.01, -0.01, 22.09], [-6.68, -4.9, 23.0], [-6.68, -2.73, 23.07], [-3.33, -10.87, 25.11], [-6.7, -2.15, 25.14], [-5.03, -2.75, 26.0], [-5.05, -4.69, 26.22], [-4.96, -1.91, 27.71], [-8.35, -10.9, 27.93], [-6.71, -4.75, 29.05], [-6.64, -2.47, 28.8], [-3.34, -0.2, 7.82], [-3.34, -2.23, 7.6], [-1.67, -2.74, 8.44], [-1.67, -4.67, 8.64], [-1.67, -1.95, 10.29], [-1.67, -0.02, 10.46], [-3.34, -4.88, 11.31], [-3.34, -2.71, 11.36], [-3.34, -0.0, 13.39], [-3.34, -2.17, 13.46], [-1.67, -2.73, 14.37], [-1.67, -4.68, 14.47], [-1.67, -1.95, 16.15], [-1.67, -0.01, 16.24], [-3.34, -4.9, 17.15], [-3.34, -2.73, 17.22], [-3.34, -0.0, 19.24], [-3.34, -2.17, 19.31], [-1.67, -2.73, 20.22], [-1.67, -4.68, 20.32], [-1.67, -1.95, 21.99], [-1.67, -0.01, 22.09], [-3.34, -4.9, 23.0], [-3.34, -2.73, 23.07], [-3.33, -0.01, 25.08], [-3.34, -2.18, 25.14], [-1.68, -2.72, 26.06], [-1.65, -4.64, 26.17], [-1.72, -1.91, 27.84], [-4.95, -10.87, 27.96], [-3.32, -4.89, 28.85], [-3.39, -2.83, 28.86], [-6.68, -5.65, 7.82], [-6.68, -7.68, 7.6], [-5.01, -8.19, 8.44], [-5.01, -10.12, 8.64], [-5.01, -7.4, 10.29], [-5.01, -5.47, 10.46], [-6.68, -10.33, 11.31], [-6.68, -8.16, 11.36], [-6.68, -5.45, 13.39], [-6.68, -7.62, 13.46], [-5.01, -8.18, 14.37], [-5.01, -10.13, 14.47], [-5.01, -7.4, 16.15], [-5.01, -5.46, 16.24], [-6.68, -10.35, 17.15], [-6.68, -8.18, 17.22], [-6.68, -5.45, 19.24], [-6.68, -7.62, 19.31], [-5.01, -8.18, 20.22], [-5.01, -10.13, 20.32], [-5.01, -7.4, 21.99], [-5.01, -5.46, 22.09], [-6.68, -10.35, 23.0], [-6.68, -8.18, 23.07], [-6.69, -5.44, 25.1], [-6.65, -7.6, 25.12], [-5.02, -8.15, 26.07], [-5.03, -10.1, 26.17], [-5.04, -7.39, 27.95], [-4.98, -5.42, 28.08], [-6.6, -10.41, 28.99], [-6.79, -8.24, 28.83], [-3.34, -5.65, 7.82], [-3.34, -7.68, 7.6], [-8.35, -8.19, 8.44], [-8.35, -10.12, 8.64], [-8.35, -7.4, 10.29], [-8.35, -5.47, 10.46], [-3.34, -10.33, 11.31], [-3.34, -8.16, 11.36], [-3.34, -5.45, 13.39], [-3.34, -7.62, 13.46], [-8.35, -8.18, 14.37], [-8.35, -10.13, 14.47], [-8.35, -7.4, 16.15], [-8.35, -5.46, 16.24], [-3.34, -10.35, 17.15], [-3.34, -8.18, 17.22], [-3.34, -5.45, 19.24], [-3.34, -7.62, 19.31], [-8.35, -8.18, 20.22], [-8.35, -10.13, 20.32], [-8.35, -7.4, 21.99], [-8.35, -5.46, 22.09], [-3.34, -10.35, 23.0], [-3.34, -8.18, 23.07], [-3.35, -5.42, 25.13], [-3.37, -7.6, 25.14], [-8.34, -8.16, 25.96], [-8.31, -10.09, 26.15], [-8.32, -7.33, 27.65], [-1.72, -5.41, 27.97], [-3.3, -10.38, 28.79], [-3.26, -8.28, 28.75], [-4.65, -1.74, 48.4], [-1.95, -4.3, 47.56], [-4.81, -6.41, 47.37], [-3.16, -4.53, 46.52], [-4.42, -5.46, 46.12], [-5.6, -4.45, 45.69], [-4.08, -6.41, 44.85], [-6.48, -4.01, 44.4], [-4.02, -1.65, 43.97], [-5.6, -3.54, 43.13], [-4.39, -2.58, 42.7], [-3.18, -3.55, 42.26], [-4.75, -1.64, 41.43], [-2.31, -4.01, 40.98], [-4.76, -6.38, 40.53], [-3.18, -4.48, 39.71], [-4.4, -5.44, 39.27], [-5.61, -4.46, 38.84], [-4.04, -6.38, 38.0], [-6.48, -4.0, 37.56], [-4.03, -1.64, 37.11], [-5.6, -3.54, 36.28], [-4.39, -2.58, 35.85], [-3.08, -3.42, 35.43], [-4.85, -1.77, 34.54], [-2.31, -3.94, 34.11], [-4.91, -6.27, 33.68], [-3.35, -4.36, 32.96], [-4.39, -5.43, 32.4], [-5.5, -4.64, 31.59], [-3.69, -6.48, 31.38], [-6.88, -4.56, 30.76], [-4.22, -1.68, 30.4], [-4.65, -9.0, 48.4], [-5.29, -0.66, 47.56], [-1.47, -2.77, 47.37], [-6.5, -0.89, 46.52], [-1.08, -1.82, 46.12], [-2.26, -0.82, 45.69], [-7.42, -2.77, 44.85], [-3.14, -0.38, 44.4], [-4.02, -8.92, 43.97], [-5.6, -10.81, 43.13], [-4.39, -9.84, 42.7], [-9.86, -10.82, 42.26], [-4.75, -8.91, 41.43], [-5.65, -0.38, 40.98], [-1.42, -2.75, 40.53], [-6.53, -0.84, 39.71], [-1.06, -1.81, 39.27], [-2.27, -0.83, 38.84], [-7.38, -2.74, 38.0], [-3.14, -0.37, 37.56], [-4.03, -8.91, 37.11], [-5.6, -10.81, 36.28], [-4.39, -9.84, 35.85], [-6.64, -0.03, 35.37], [-4.6, -8.81, 34.64], [-5.71, -0.47, 34.13], [-1.5, -2.7, 33.42], [-6.52, -0.86, 32.76], [-1.03, -1.78, 32.16], [-2.04, -0.75, 31.41], [-7.31, -2.91, 30.96], [-3.42, -0.31, 30.59], [-8.39, -7.77, 30.2], [-7.99, -5.37, 48.4], [-5.29, -7.93, 47.56], [-8.16, -10.04, 47.37], [-6.5, -8.16, 46.52], [-7.76, -9.09, 46.12], [-8.94, -8.08, 45.69], [-7.42, -10.04, 44.85], [-3.14, -7.64, 44.4], [-7.37, -5.28, 43.97], [-2.26, -7.18, 43.13], [-7.73, -6.21, 42.7], [-6.52, -7.19, 42.26], [-8.09, -5.28, 41.43], [-5.65, -7.65, 40.98], [-8.1, -10.01, 40.53], [-6.53, -8.11, 39.71], [-7.74, -9.07, 39.27], [-8.95, -8.1, 38.84], [-7.38, -10.01, 38.0], [-3.14, -7.64, 37.56], [-7.37, -5.27, 37.11], [-2.26, -7.18, 36.28], [-7.73, -6.21, 35.85], [-6.57, -7.22, 35.37], [-8.1, -5.21, 34.59], [-5.59, -7.64, 34.15], [-8.03, -10.13, 33.95], [-6.28, -8.34, 32.87], [-7.67, -9.15, 32.74], [-8.75, -7.93, 32.72], [-7.56, -10.09, 31.44], [-2.13, -6.9, 31.47], [-7.89, -5.56, 31.53]], "relaxed_positions_A": [[-6.68, -0.2, 7.82], [-6.68, -2.23, 7.6], [-5.01, -2.74, 8.44], [-5.01, -4.67, 8.64], [-5.01, -1.95, 10.29], [-5.01, -0.02, 10.46], [-6.68, -4.88, 11.31], [-6.68, -2.71, 11.36], [-6.68, -0.0, 13.39], [-6.68, -2.17, 13.46], [-5.01, -2.73, 14.37], [-5.01, -4.68, 14.47], [-5.01, -1.95, 16.15], [-5.01, -0.01, 16.24], [-6.68, -4.9, 17.15], [-6.68, -2.73, 17.22], [-6.68, -0.0, 19.24], [-6.68, -2.17, 19.31], [-5.01, -2.73, 20.22], [-5.01, -4.68, 20.32], [-5.01, -1.95, 21.99], [-5.01, -0.01, 22.09], [-6.68, -4.9, 23.0], [-6.68, -2.73, 23.07], [-3.33, -10.88, 25.12], [-6.7, -2.15, 25.15], [-5.02, -2.75, 26.01], [-5.04, -4.69, 26.23], [-4.96, -1.92, 27.72], [-8.34, -10.9, 27.94], [-6.71, -4.75, 29.06], [-6.63, -2.48, 28.82], [-3.34, -0.2, 7.82], [-3.34, -2.23, 7.6], [-1.67, -2.74, 8.44], [-1.67, -4.67, 8.64], [-1.67, -1.95, 10.29], [-1.67, -0.02, 10.46], [-3.34, -4.88, 11.31], [-3.34, -2.71, 11.36], [-3.34, -0.0, 13.39], [-3.34, -2.17, 13.46], [-1.67, -2.73, 14.37], [-1.67, -4.68, 14.47], [-1.67, -1.95, 16.15], [-1.67, -0.01, 16.24], [-3.34, -4.9, 17.15], [-3.34, -2.73, 17.22], [-3.34, -0.0, 19.24], [-3.34, -2.17, 19.31], [-1.67, -2.73, 20.22], [-1.67, -4.68, 20.32], [-1.67, -1.95, 21.99], [-1.67, -0.01, 22.09], [-3.34, -4.9, 23.0], [-3.34, -2.73, 23.07], [-3.32, -0.01, 25.08], [-3.34, -2.18, 25.14], [-1.67, -2.72, 26.06], [-1.65, -4.65, 26.18], [-1.71, -1.93, 27.85], [-4.95, -10.88, 27.97], [-3.32, -4.9, 28.86], [-3.38, -2.83, 28.87], [-6.68, -5.65, 7.82], [-6.68, -7.68, 7.6], [-5.01, -8.19, 8.44], [-5.01, -10.12, 8.64], [-5.01, -7.4, 10.29], [-5.01, -5.47, 10.46], [-6.68, -10.33, 11.31], [-6.68, -8.16, 11.36], [-6.68, -5.45, 13.39], [-6.68, -7.62, 13.46], [-5.01, -8.18, 14.37], [-5.01, -10.13, 14.47], [-5.01, -7.4, 16.15], [-5.01, -5.46, 16.24], [-6.68, -10.35, 17.15], [-6.68, -8.18, 17.22], [-6.68, -5.45, 19.24], [-6.68, -7.62, 19.31], [-5.01, -8.18, 20.22], [-5.01, -10.13, 20.32], [-5.01, -7.4, 21.99], [-5.01, -5.46, 22.09], [-6.68, -10.35, 23.0], [-6.68, -8.18, 23.07], [-6.68, -5.44, 25.1], [-6.65, -7.6, 25.13], [-5.02, -8.16, 26.08], [-5.03, -10.1, 26.18], [-5.04, -7.39, 27.96], [-4.97, -5.43, 28.09], [-6.6, -10.41, 29.0], [-6.78, -8.25, 28.83], [-3.34, -5.65, 7.82], [-3.34, -7.68, 7.6], [-8.35, -8.19, 8.44], [-8.35, -10.12, 8.64], [-8.35, -7.4, 10.29], [-8.35, -5.47, 10.46], [-3.34, -10.33, 11.31], [-3.34, -8.16, 11.36], [-3.34, -5.45, 13.39], [-3.34, -7.62, 13.46], [-8.35, -8.18, 14.37], [-8.35, -10.13, 14.47], [-8.35, -7.4, 16.15], [-8.35, -5.46, 16.24], [-3.34, -10.35, 17.15], [-3.34, -8.18, 17.22], [-3.34, -5.45, 19.24], [-3.34, -7.62, 19.31], [-8.35, -8.18, 20.22], [-8.35, -10.13, 20.32], [-8.35, -7.4, 21.99], [-8.35, -5.46, 22.09], [-3.34, -10.35, 23.0], [-3.34, -8.18, 23.07], [-3.35, -5.43, 25.13], [-3.37, -7.61, 25.15], [-8.33, -8.16, 25.96], [-8.3, -10.1, 26.15], [-8.32, -7.35, 27.66], [-1.72, -5.42, 27.98], [-3.29, -10.39, 28.8], [-3.25, -8.29, 28.76], [-4.66, -1.74, 48.39], [-1.96, -4.3, 47.55], [-4.82, -6.41, 47.36], [-3.17, -4.53, 46.51], [-4.43, -5.46, 46.11], [-5.61, -4.45, 45.68], [-4.09, -6.41, 44.84], [-6.49, -4.01, 44.39], [-4.03, -1.65, 43.96], [-5.61, -3.55, 43.12], [-4.4, -2.58, 42.69], [-3.19, -3.56, 42.25], [-4.76, -1.65, 41.42], [-2.32, -4.02, 40.97], [-4.77, -6.38, 40.52], [-3.19, -4.48, 39.7], [-4.41, -5.44, 39.26], [-5.62, -4.47, 38.83], [-4.05, -6.38, 37.99], [-6.49, -4.01, 37.55], [-4.04, -1.64, 37.1], [-5.61, -3.55, 36.27], [-4.4, -2.58, 35.84], [-3.09, -3.44, 35.44], [-4.85, -1.76, 34.53], [-2.32, -3.94, 34.11], [-4.89, -6.27, 33.69], [-3.36, -4.35, 32.96], [-4.4, -5.44, 32.41], [-5.53, -4.65, 31.62], [-3.71, -6.48, 31.37], [-6.89, -4.56, 30.77], [-4.23, -1.7, 30.42], [-4.66, -9.01, 48.39], [-5.3, -0.67, 47.55], [-1.48, -2.78, 47.36], [-6.51, -0.9, 46.51], [-1.09, -1.83, 46.11], [-2.27, -0.82, 45.68], [-7.43, -2.78, 44.84], [-3.15, -0.38, 44.39], [-4.03, -8.92, 43.96], [-5.61, -10.81, 43.12], [-4.4, -9.85, 42.69], [-9.87, -10.82, 42.25], [-4.76, -8.91, 41.42], [-5.66, -0.38, 40.97], [-1.43, -2.75, 40.52], [-6.53, -0.85, 39.7], [-1.07, -1.81, 39.26], [-2.28, -0.83, 38.83], [-7.39, -2.75, 37.99], [-3.15, -0.38, 37.55], [-4.04, -8.91, 37.1], [-5.61, -10.81, 36.27], [-4.4, -9.85, 35.84], [-6.63, -0.03, 35.37], [-4.62, -8.82, 34.62], [-5.71, -0.47, 34.12], [-1.5, -2.7, 33.43], [-6.53, -0.85, 32.77], [-1.04, -1.78, 32.17], [-2.05, -0.75, 31.42], [-7.31, -2.91, 30.97], [-3.44, -0.31, 30.59], [-8.37, -7.77, 30.22], [-8.0, -5.37, 48.39], [-5.3, -7.93, 47.55], [-8.16, -10.04, 47.36], [-6.51, -8.16, 46.51], [-7.77, -9.09, 46.11], [-8.95, -8.09, 45.68], [-7.43, -10.04, 44.84], [-3.15, -7.64, 44.39], [-7.37, -5.29, 43.96], [-2.27, -7.18, 43.12], [-7.74, -6.21, 42.69], [-6.53, -7.19, 42.25], [-8.1, -5.28, 41.42], [-5.66, -7.65, 40.97], [-8.11, -10.02, 40.52], [-6.53, -8.11, 39.7], [-7.75, -9.08, 39.26], [-8.96, -8.1, 38.83], [-7.39, -10.01, 37.99], [-3.15, -7.64, 37.55], [-7.38, -5.28, 37.1], [-2.27, -7.18, 36.27], [-7.74, -6.21, 35.84], [-6.57, -7.22, 35.37], [-8.1, -5.21, 34.58], [-5.6, -7.64, 34.15], [-8.03, -10.12, 33.95], [-6.3, -8.31, 32.86], [-7.69, -9.14, 32.73], [-8.77, -7.92, 32.73], [-7.57, -10.09, 31.45], [-2.15, -6.89, 31.47], [-7.92, -5.54, 31.55]], "largest_force_eV_per_A": 0.05}, "notes_on_the_results": {"warnings": ["Alone, the slab of SiO₂ has states deep in its gap, as a face that isn't fully reconstructed does. Its bare levels, the dipole and the work may therefore be far from a real surface's, and so may the line-up where the crystals hardly bond.", "The joined cell has rearranged, moving an atom of O in SiO₂ by 2.6 Å, and another search could end elsewhere.", "Alone, the slab of SiO₂ has rearranged, moving an atom of O by 2.5 Å. Its bare levels are that slab's, and the work is measured against it."]}, "run_times": ["structure search with the learned potential PET-MAD and D3 (227 atoms): 1,047 s on 16 vCPUs (AMD EPYC).", "r²SCAN+rVV10 potentials and edges of a bulk crystal in our DFT code, 2 runs (8 to 12 atoms): 4 s each on 16 vCPUs (AMD EPYC).", "HSE06 band edges of a bulk crystal in our DFT code, 2 runs (8 to 12 atoms): 8 to 22 s each on 16 vCPUs (AMD EPYC).", "r²SCAN+rVV10 relaxation of a slab in our DFT code, 7 runs (99 to 227 atoms): 153 to 710 s each on 16 vCPUs (AMD EPYC).", "r²SCAN+rVV10 single point of a slab in our DFT code, 7 runs (99 to 227 atoms): 30 to 327 s each on 16 vCPUs (AMD EPYC, Intel Xeon)."]}